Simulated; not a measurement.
{"series": "A film of HfO₂, 8 cation planes thick, at the polar bulk's lattice, between Ta-ended TaN(111) electrodes", "what_changes": "the film's phase, on a face of the fluorite's cube", "about": "These values are gathered from the members' own records, and the series may have further members that aren't given here. A pair of members is compared in the methods that have both. The methods disagree on it if two put it in opposite orders, each by more than any stated margin, and it's otherwise too close to tell if one is within that margin. Signs are counted likewise. A percentage is null where the mean size is within the margin. Agreement between methods doesn't show that they're right.", "quantities": [{"quantity": "the mean of the two faces' electron barriers, with HSE06's band edges, in eV", "methods_and_checks": ["Each is a shorted, periodic stack at 0 K, relaxed in r²SCAN+rVV10 in VASP from one domain, with interfaces that the learned potential PET-MAD proposed. The other methods are single points on that structure. The electrodes are strained onto the film, by amounts and in cells that can differ between members. An alloy is one ordered arrangement. A stack with an electrode of pure Fe, Co or Ni has collinear spin, and any other has no spin, even if it's magnetic. A barrier is the distance from the Fermi level to the film's band edge, extrapolated to its outermost cations along the straight line of the electrostatic potential at its middle's atoms, whose slope is the field. In a polar (001) fluorite that line is fitted with a tail from each face, which falls to 31% a plane, so its field is the one that the middle would have without the faces' distortions. The values with HSE06's edges are r²SCAN+rVV10's, moved by HSE06's shift of the edge in the film's bulk, so for one bulk their changes are r²SCAN+rVV10's own. These ideal interfaces miss our marks against measured ones, which are rough, oxidised and full of defects. Our 52 barriers with HSE06's edges are a mean of 0.6 eV (28%) off, counting three that we couldn't calculate as wholly wrong, and their changes between electrodes 0.47 eV (94%), with 71% of signs right. In GaN the Fermi level always came out too near the valence band, by up to 1.2 eV. In our own tests, HSE06 in the whole stack differed from its edges alone by a mean of 0.15 eV, and by up to 0.7 (25%). An electrode twice as thick moved two stacks' barriers by up to 0.07 eV (3%), and Quantum ESPRESSO matched VASP's PBEsol barriers to a mean of 0.01 eV (under 1%). Faces of nearly the same energy can have very different barriers, and the search can miss a lower one. Between HfO₂, Hf₀.₅Zr₀.₅O₂ and ZrO₂ on one electrode, beyond the usual shift between those films, 30% of the barriers differed by over 0.25 eV (14% of their mean), and the worst by 2.5 eV, which can reverse the change on switching. So such a difference may come from the face that was found, and not from the film or electrode."], "members": [{"member": "monoclinic (P2₁/c)", "note": "The film is reconstructed at a face, which can move a barrier by several tenths of an eV. It has doubts on a distorted electrode.", "HSE06's edges on r²SCAN+rVV10's line-up": 1.08}, {"member": "polar (Pca2₁)", "note": "It has doubts on a distorted electrode.", "HSE06's edges on r²SCAN+rVV10's line-up": 2.05}, {"member": "tetragonal (P4₂/nmc)", "note": "The film is reconstructed at a face, which can move a barrier by several tenths of an eV. It has doubts on a distorted electrode.", "HSE06's edges on r²SCAN+rVV10's line-up": 1.26}]}, {"quantity": "the mean of the two faces' electron barriers, in eV", "methods_and_checks": ["Each is a shorted, periodic stack at 0 K, relaxed in r²SCAN+rVV10 in VASP from one domain, with interfaces that the learned potential PET-MAD proposed. The other methods are single points on that structure. The electrodes are strained onto the film, by amounts and in cells that can differ between members. An alloy is one ordered arrangement. A stack with an electrode of pure Fe, Co or Ni has collinear spin, and any other has no spin, even if it's magnetic. A barrier is the distance from the Fermi level to the film's band edge, extrapolated to its outermost cations along the straight line of the electrostatic potential at its middle's atoms, whose slope is the field. In a polar (001) fluorite that line is fitted with a tail from each face, which falls to 31% a plane, so its field is the one that the middle would have without the faces' distortions. These ideal interfaces miss our marks against measured ones, which are rough, oxidised and full of defects. Our 52 barriers with HSE06's edges are a mean of 0.6 eV (28%) off, counting three that we couldn't calculate as wholly wrong, and their changes between electrodes 0.47 eV (94%), with 71% of signs right. In GaN the Fermi level always came out too near the valence band, by up to 1.2 eV. In our own tests, HSE06 in the whole stack differed from its edges alone by a mean of 0.15 eV, and by up to 0.7 (25%). An electrode twice as thick moved two stacks' barriers by up to 0.07 eV (3%), and Quantum ESPRESSO matched VASP's PBEsol barriers to a mean of 0.01 eV (under 1%). Faces of nearly the same energy can have very different barriers, and the search can miss a lower one. Between HfO₂, Hf₀.₅Zr₀.₅O₂ and ZrO₂ on one electrode, beyond the usual shift between those films, 30% of the barriers differed by over 0.25 eV (14% of their mean), and the worst by 2.5 eV, which can reverse the change on switching. So such a difference may come from the face that was found, and not from the film or electrode."], "members": [{"member": "monoclinic (P2₁/c)", "note": "The film is reconstructed at a face, which can move a barrier by several tenths of an eV. It has doubts on a distorted electrode.", "r²SCAN+rVV10": 0.68, "PBEsol": 0.49, "LDA": 0.43, "RPBE": 0.6, "TASK": 1.03}, {"member": "polar (Pca2₁)", "note": "It has doubts on a distorted electrode.", "r²SCAN+rVV10": 1.62, "PBEsol": 1.4, "LDA": 1.34, "RPBE": 1.51, "TASK": 2.04}, {"member": "tetragonal (P4₂/nmc)", "note": "The film is reconstructed at a face, which can move a barrier by several tenths of an eV. It has doubts on a distorted electrode.", "r²SCAN+rVV10": 0.88, "PBEsol": 0.69, "LDA": 0.63, "RPBE": 0.82, "TASK": 1.21}], "agreement": {"margin": 0.05, "all methods": {"on_each_member's_sign": {"agree": 3, "disagree": 0}, "on_each_pair's_order": {"agree": 3, "disagree": 0}}, "PBEsol against r²SCAN+rVV10": {"on_each_member's_sign": {"agree": 3, "disagree": 0}, "on_each_pair's_order": {"agree": 3, "disagree": 0}, "mean_difference": -0.2, "mean_absolute_difference_as_percent_of_the_mean_size": 18.9, "mean_absolute_difference_in_changes_between_members_as_percent_of_their_mean_size": 3.2}, "LDA against r²SCAN+rVV10": {"on_each_member's_sign": {"agree": 3, "disagree": 0}, "on_each_pair's_order": {"agree": 3, "disagree": 0}, "mean_difference": -0.26, "mean_absolute_difference_as_percent_of_the_mean_size": 24.5, "mean_absolute_difference_in_changes_between_members_as_percent_of_their_mean_size": 3.2}, "RPBE against r²SCAN+rVV10": {"on_each_member's_sign": {"agree": 3, "disagree": 0}, "on_each_pair's_order": {"agree": 3, "disagree": 0}, "mean_difference": -0.0833, "mean_absolute_difference_as_percent_of_the_mean_size": 7.9, "mean_absolute_difference_in_changes_between_members_as_percent_of_their_mean_size": 5.3}, "TASK against r²SCAN+rVV10": {"on_each_member's_sign": {"agree": 3, "disagree": 0}, "on_each_pair's_order": {"agree": 3, "disagree": 0}, "mean_difference": 0.367, "mean_absolute_difference_as_percent_of_the_mean_size": 34.6, "mean_absolute_difference_in_changes_between_members_as_percent_of_their_mean_size": 9.6}}}, {"quantity": "the energy over the polar capacitor's, in meV per formula unit", "methods_and_checks": ["Each is a shorted, periodic stack at 0 K, relaxed in r²SCAN+rVV10 in VASP from one domain, with interfaces that the learned potential PET-MAD proposed. The other methods are single points on that structure. The electrodes are strained onto the film, by amounts and in cells that can differ between members. An alloy is one ordered arrangement. A stack with an electrode of pure Fe, Co or Ni has collinear spin, and any other has no spin, even if it's magnetic. These energies have no measured values to be checked against. Faces of nearly the same energy can have very different barriers, and the search can miss a lower one. Between HfO₂, Hf₀.₅Zr₀.₅O₂ and ZrO₂ on one electrode, beyond the usual shift between those films, 30% of the barriers differed by over 0.25 eV (14% of their mean), and the worst by 2.5 eV, which can reverse the change on switching. So such a difference may come from the face that was found, and not from the film or electrode."], "members": [{"member": "monoclinic (P2₁/c)", "note": "The film is reconstructed at a face, which can move a barrier by several tenths of an eV. It has doubts on a distorted electrode.", "r²SCAN+rVV10": 2.79, "PBEsol": -16.97, "LDA": -21.28, "RPBE": -10.38}, {"member": "tetragonal (P4₂/nmc)", "note": "The film is reconstructed at a face, which can move a barrier by several tenths of an eV. It has doubts on a distorted electrode.", "r²SCAN+rVV10": 115.53, "PBEsol": 111.85, "LDA": 108.06, "RPBE": 111.99}], "agreement": {"margin": 3.0, "all methods": {"on_each_member's_sign": {"agree": 1, "disagree": 0, "too_close_to_tell": 1}, "on_each_pair's_order": {"agree": 1, "disagree": 0}}, "PBEsol against r²SCAN+rVV10": {"on_each_member's_sign": {"agree": 1, "disagree": 0, "too_close_to_tell": 1}, "on_each_pair's_order": {"agree": 1, "disagree": 0}, "mean_difference": -11.7, "mean_absolute_difference_as_percent_of_the_mean_size": 19.8, "mean_absolute_difference_in_changes_between_members_as_percent_of_their_mean_size": 14.3}, "LDA against r²SCAN+rVV10": {"on_each_member's_sign": {"agree": 1, "disagree": 0, "too_close_to_tell": 1}, "on_each_pair's_order": {"agree": 1, "disagree": 0}, "mean_difference": -15.8, "mean_absolute_difference_as_percent_of_the_mean_size": 26.7, "mean_absolute_difference_in_changes_between_members_as_percent_of_their_mean_size": 14.7}, "RPBE against r²SCAN+rVV10": {"on_each_member's_sign": {"agree": 1, "disagree": 0, "too_close_to_tell": 1}, "on_each_pair's_order": {"agree": 1, "disagree": 0}, "mean_difference": -8.36, "mean_absolute_difference_as_percent_of_the_mean_size": 14.1, "mean_absolute_difference_in_changes_between_members_as_percent_of_their_mean_size": 8.5}}}]}